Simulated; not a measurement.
{"formula": "Rh3IrSn4", "space_group": "Pm", "property": "orbital make-up of the electronic states", "method": {"name": "r²SCAN, with Löwdin's projections of the states", "program": "our DFT code", "known_error": "In our tests on 61 crystals, our DFT code and VASP agreed within 0.05 eV on a centre and 1 point on a share nine times in ten, but another choice of orbitals often changes a share by 10 to 60% of itself, and typically moves a centre by 0.1 eV, or by 0.3 for an early metal's d and 0.7 for a metal's p."}, "notes": ["Our DFT code projects the states on free atoms' orbitals, made orthogonal by Löwdin's method, and our own script averages over energy, so counts and shares are approximate.", "A shell's centre is the mean energy of the middle 80% of its filled states, over all its element's atoms, and its marks are the means around their 10% and 90% points. Its count includes its share of the bonds, so a formally empty shell has one too.", "Energies are from the Fermi level, and states are counted down to −12 eV, or −17 for Sn 5s and Sn 5p. A shell may have gaps between its marks, so its centre is a mean and needn't be a level. Weight in a distant band can pull a mark far out, and the centre too.", "Densities of states are of both spins, and are converged to about 5%, except beside narrow peaks and in dips. Those at the Fermi level are averaged over about 0.1 eV, so beside a steep edge they take in its tail.", "The rest of the states lies in shells that aren't named, such as most elements' outer s, or in no orbital, as between the atoms. Most metals' empty p shells aren't projected on, so their neighbours' counts and shares take in part of that weight.", "These states are calculated without spin–orbit coupling, which would split Ir 5d and Sn 5p."], "values": {"filled_shells": {"Rh 4d": {"electrons_per_atom": 8.5, "centre_eV": -2.36, "lower_mark_eV": -4.4, "upper_mark_eV": -1.0}, "Ir 5d": {"electrons_per_atom": 8.2, "centre_eV": -2.55, "lower_mark_eV": -4.8, "upper_mark_eV": -1.0}, "Sn 5s": {"electrons_per_atom": 1.4, "centre_eV": -7.66, "lower_mark_eV": -9.5, "upper_mark_eV": -3.4}, "Sn 5p": {"electrons_per_atom": 2.4, "centre_eV": -3.39, "lower_mark_eV": -6.5, "upper_mark_eV": -1.0}}, "states_at_the_fermi_level_per_eV_per_atom": 0.39, "mean_states_per_eV_per_atom_in_ranges_from_the_fermi_level": {"−1.5 to 0 eV": 0.91, "−0.3 to 0 eV": 0.44, "0 to 0.3 eV": 0.37, "0 to 1.5 eV": 0.37}, "shares_at_the_fermi_level_percent": {"Rh 4d": 38, "Sn 5p": 36, "Ir 5d": 12, "Sn 5s": 7, "the rest": 6}, "states_at_the_fermi_level_per_eV_per_atom_of_its_element": {"Rh 4d": 0.39, "Ir 5d": 0.39, "Sn 5s": 0.056, "Sn 5p": 0.28}}, "structure": {"cell": {"a": 5.781, "b": 3.927, "c": 6.665, "beta": 89.98}, "sites": [["Rh", "1a", 0, 0, 0], ["Rh", "1a", 0.4997, 0, 0.0529], ["Rh", "1b", 0.5125, 0.5, 0.5008], ["Ir", "1b", 0.0128, 0.5, 0.5517], ["Sn", "1a", 0.2896, 0, 0.6909], ["Sn", "1a", 0.7909, 0, 0.3615], ["Sn", "1b", 0.2221, 0.5, 0.1888], ["Sn", "1b", 0.7229, 0.5, 0.8639]], "relaxed_in": "r²SCAN", "starting_structure": "a guess, made by putting other elements into another crystal's structure, and relaxing or resizing it with learned potentials"}, "ground_state": {"method": "r²SCAN", "program": "our DFT code", "energy_above_hull_meV_per_atom": 1, "magnetic_order": "none"}, "notes_on_the_results": {"notes": ["Within 1.5 eV of the Fermi level the density of states, per eV and atom and averaged over about 0.1 eV, is highest (2.10) at −1.45 eV. It stays above half of that from −2.58 to −0.98 eV, which reaches beyond those 1.5 eV. Within 1.5 eV of the Fermi level it is lowest (0.26) at +0.70 eV."]}, "run_times": {"this_property": ["Our DFT code, r²SCAN single point with density of states (8 atoms, 324 k-points, 2,040-point k-mesh for the density of states): 59 s on 16 vCPUs (AMD EPYC)."]}}